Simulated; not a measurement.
{"material": "Fm-3m Xe(111) on P2/c YTaO₄(010)", "family": "junctions of semiconductors and insulators", "design": {"substrate": "YTaO4", "film": "Xe", "fit": 1}, "method": "One abrupt interface between two stoichiometric slabs in vacuum, at 0 K, with the film strained to the substrate. Indices are on the axes of each space group's standard setting. Each crystal was relaxed beforehand in r²SCAN+rVV10 in VASP. The learned potential PET-MAD ranked its faces and endings, and with D3 chose the arrangement, and but for magnetic metals and some other magnets set the film's thinning and inner displacements and each slab's far face, which DFT holds as they are. r²SCAN+rVV10 in our DFT code (PAW, 480 eV, dipole correction) relaxed up to 6 Å on each side of the interface, and the same atoms of each slab alone, for up to three pairs of endings. The values are those of the pair with the highest work of separation less the cost of its two cuts, which is the potential's less what the bare slabs gain in DFT. Band edges are those of the unstrained bulk crystals in HSE06, plus any spin–orbit shift from r²SCAN in VASP, lined up by the atoms' potentials in each slab's middle, and followed to the interface along any field there.", "check_against_measurements": {"summary": "The valence offsets were compared with published measurements on 103 pairs, whatever face was measured, and the conduction offsets on 40, many of them derived from measured gaps. They were 0.91 and 0.93 eV off (root mean square). Half of the valence offsets were within 0.38 eV, but 19 missed by over 1 eV, and the worst by 3.9 eV. Sorted afterwards, those with a face that is said to be made neutral by a partly filled plane, or with a warning of a field, did no better than predicting no change, and those with a gap of over 6 eV were about 1.2 eV off. The work and the dipole are unchecked. About a fifth of the library was added after this comparison: most of its magnets, ordered alloys and semimetals, every crystal of over 24 atoms, and those with Pr, Nd or a noble gas.", "properties": {"valence offset": {"bar": "missed, with a mean error in a change of 0.92 eV, against a bar of 0.35 and 1.76 for predicting no change", "least_change_taken_as_resolved": "0.95 eV"}, "conduction offset": {"bar": "missed, with a mean error in a change of 0.70 eV, against a bar of 0.35 and 1.42 for predicting no change", "least_change_taken_as_resolved": "0.95 eV"}}}, "known_limit": "Our DFT code often warns that a k-mesh, which is shifted off Γ, lacks the crystal's symmetry. For 107 bulk crystals with that warning, the HSE06 gaps were within 0.1 eV of VASP's. Its effect on the slabs is untested.", "warnings": ["Nothing tests how far the two crystals would react in time, or whether this interface could be grown. Other faces, endings or oxygen contents can give very different values."], "substrate": {"formula": "YTaO4", "space_group": "P2/c", "lattice_lengths_A": [5.108, 5.432, 5.293], "face": "(010)", "cells_in_the_ending": 1, "outer_planes_before_relaxing": "O₂, Y at 0.8 Å, Ta at 1.2 Å, O₂ at 1.9 Å", "on_the_relaxed_bare_face": "each element's outermost atom lies at a depth of 0.0 Å for O, 0.9 Å for Y and 1.1 Å for Ta", "hse06_gap_eV": 5.63, "r2scan_rvv10_gap_without_spin_orbit_coupling_eV": 4.56, "spin_orbit_coupling_included": true, "bare_ionisation_energy_eV": 8.67, "bare_electron_affinity_eV": 3.03}, "film": {"formula": "Xe", "space_group": "Fm-3m", "lattice_lengths_A": [6.121, 6.121, 6.121], "face": "(111)", "cells_in_the_ending": 1, "outer_planes_before_relaxing": "Xe, Xe at 3.5 Å", "note": "The lattice lengths are the unstrained crystal's, and the bare levels the strained film's.", "hse06_gap_eV": 6.97, "r2scan_rvv10_gap_without_spin_orbit_coupling_eV": 6.83, "spin_orbit_coupling_included": true, "bare_ionisation_energy_eV": 7.96, "bare_electron_affinity_eV": 0.99}, "fit": "5 cells of Xe(111) on 3 of YTaO₄(010), with [1-21] along [10-1], in 80.6 Å² and 174 atoms; the film is strained by +3.9% and −4.4% in the plane and +0.4% along its normal", "values": {"valence_offset_eV": 0.47, "conduction_offset_eV": 1.81, "work_of_separation_J_per_m2": 0.2, "shortest_distance_across_A": 3.54, "interface_dipole_eV": -0.24, "alignment": "staggered (type II), with the lower conduction edge in YTaO₄ and the higher valence edge in Xe"}, "standard_errors": {}, "definitions": {"valence_offset_eV": "The film's valence edge less the substrate's.", "conduction_offset_eV": "The film's conduction edge less the substrate's.", "work_of_separation_J_per_m2": "The energy to part the interface into two relaxed slabs, with the film still strained.", "shortest_distance_across_A": "The shortest distance between an atom of the substrate and one of the film.", "interface_dipole_eV": "How far joining raises the film's levels against the substrate's, from where a common vacuum level puts them."}, "search": ["the learned potential PET-MAD, with D3's dispersion, relaxed 32 placings, and has a work of separation of 0.15 J/m² for this one", "YTaO₄ ends, before relaxing and in one cell of its face, in O₂, Y at 0.8 Å, Ta at 1.2 Å, O₂ at 1.9 Å"], "other_endings": [], "bonding": "shortest distance across 3.54 Å (Xe–O, the film's atom first); contacts within 1.17 times their covalent radii and 0.7 Å of both atoms' shortest: none", "structure": {"cell_A": [[5.71, 5.258, 0.0], [-9.615, 5.258, 0.0], [0.0, 0.0, 56.0]], "symbols": "O O Y Ta O O O O Ta Y O O O O Y Ta O O O O Ta Y O O O O Y Ta O O O O Ta Y O O O O Y Ta O O O O Ta Y O O O O Y Ta O O O O Ta Y O O O O Y Ta O O O O Ta Y O O O O Y Ta O O O O Ta Y O O O O Y Ta O O O O Ta Y O O O O Y Ta O O O O Ta Y O O O O Y Ta O O O O Ta Y O O O O Y Ta O O O O Ta Y O O O O Y Ta O O O O Ta Y O O Xe Xe Xe Xe Xe Xe Xe Xe Xe Xe Xe Xe Xe Xe Xe Xe Xe Xe Xe Xe Xe Xe Xe Xe Xe Xe Xe Xe Xe Xe", "substrate_atoms": 144, "positions_from_the_learned_potential_A": [[-2.78, 7.66, 7.11], [-0.83, 5.49, 7.11], [-4.66, 3.95, 8.07], [-1.8, 6.57, 8.23], [-3.17, 5.34, 8.97], [-0.44, 7.81, 8.97], [-5.89, 5.2, 9.78], [-2.83, 7.95, 9.78], [-1.5, 9.2, 10.47], [0.75, 6.57, 10.83], [-0.33, 8.39, 11.66], [-8.39, 4.76, 11.66], [-2.98, 7.37, 12.56], [-0.62, 5.78, 12.56], [-4.66, 3.94, 13.39], [-1.8, 6.57, 13.78], [-3.13, 5.3, 14.5], [-0.47, 7.85, 14.5], [-5.88, 5.22, 15.17], [-2.83, 7.93, 15.17], [-1.5, 9.2, 15.89], [0.75, 6.57, 16.28], [-0.32, 8.41, 17.11], [-8.39, 4.74, 17.11], [-2.98, 7.37, 17.99], [-0.62, 5.78, 17.99], [-4.66, 3.94, 18.82], [-1.8, 6.57, 19.21], [-3.13, 5.3, 19.93], [-0.47, 7.85, 19.93], [-5.88, 5.22, 20.6], [-2.83, 7.93, 20.6], [-1.5, 9.2, 21.32], [0.75, 6.57, 21.71], [-0.32, 8.41, 22.54], [-8.39, 4.74, 22.54], [-2.97, 7.39, 23.45], [-0.63, 5.76, 23.45], [-4.66, 3.94, 24.27], [-1.8, 6.57, 24.63], [-3.12, 5.31, 25.33], [-0.48, 7.83, 25.33], [-5.85, 5.18, 26.13], [-2.87, 7.96, 26.14], [-1.5, 9.2, 26.87], [0.76, 6.57, 27.03], [-0.52, 8.12, 27.99], [-8.19, 5.02, 27.99], [1.73, 2.41, 7.11], [-5.93, 5.49, 7.11], [-4.06, 9.2, 8.07], [-6.91, 6.57, 8.23], [-8.28, 5.34, 8.97], [-5.55, 7.81, 8.97], [4.33, 5.2, 9.78], [1.68, 2.69, 9.78], [3.0, 3.94, 10.47], [-4.36, 6.57, 10.83], [-5.44, 8.39, 11.66], [1.83, 4.76, 11.66], [1.52, 2.11, 12.56], [-5.73, 5.78, 12.56], [-4.06, 9.2, 13.39], [-6.91, 6.57, 13.78], [-8.24, 5.3, 14.5], [-5.58, 7.85, 14.5], [4.34, 5.22, 15.17], [1.67, 2.67, 15.17], [3.01, 3.94, 15.89], [-4.36, 6.57, 16.28], [-5.43, 8.41, 17.11], [1.82, 4.74, 17.11], [1.52, 2.11, 17.99], [-5.73, 5.78, 17.99], [-4.06, 9.2, 18.82], [-6.91, 6.57, 19.21], [-8.24, 5.3, 19.93], [-5.58, 7.85, 19.93], [4.34, 5.22, 20.6], [1.67, 2.67, 20.6], [3.01, 3.94, 21.32], [-4.36, 6.57, 21.71], [-5.43, 8.41, 22.54], [1.82, 4.74, 22.54], [1.53, 2.13, 23.44], [-5.74, 5.76, 23.45], [-4.05, 9.2, 24.27], [-6.91, 6.57, 24.63], [-8.23, 5.31, 25.33], [-5.59, 7.83, 25.33], [4.37, 5.18, 26.13], [1.64, 2.71, 26.13], [3.01, 3.94, 26.87], [-4.36, 6.57, 27.03], [-5.64, 8.11, 27.99], [2.04, 5.03, 27.99], [-3.38, 2.41, 7.11], [4.28, 5.49, 7.11], [0.45, 3.95, 8.07], [-2.41, 1.32, 8.23], [1.94, 5.34, 8.97], [-1.04, 2.55, 8.97], [-0.78, 5.2, 9.78], [-3.43, 2.69, 9.78], [-2.1, 3.94, 10.47], [0.15, 1.32, 10.83], [-0.93, 3.13, 11.66], [-3.28, 4.76, 11.66], [-3.59, 2.11, 12.56], [4.49, 5.78, 12.56], [0.45, 3.94, 13.39], [3.31, 6.57, 13.78], [1.97, 5.3, 14.5], [-1.07, 2.59, 14.5], [-0.77, 5.22, 15.17], [-3.43, 2.67, 15.17], [-2.1, 3.94, 15.89], [0.15, 1.31, 16.28], [-0.92, 3.15, 17.11], [-3.28, 4.74, 17.11], [-3.59, 2.11, 17.99], [4.49, 5.78, 17.99], [0.45, 3.94, 18.82], [3.31, 6.57, 19.21], [1.97, 5.3, 19.93], [-1.07, 2.59, 19.93], [-0.77, 5.22, 20.6], [-3.43, 2.67, 20.6], [-2.1, 3.94, 21.32], [0.15, 1.31, 21.71], [-0.92, 3.15, 22.54], [-3.28, 4.74, 22.54], [-3.58, 2.13, 23.44], [4.48, 5.76, 23.45], [0.45, 3.94, 24.27], [3.3, 6.57, 24.63], [1.98, 5.31, 25.33], [-1.08, 2.57, 25.33], [-0.74, 5.18, 26.14], [-3.47, 2.71, 26.13], [-2.1, 3.94, 26.87], [0.15, 1.31, 27.02], [-1.12, 2.86, 27.99], [-3.09, 5.02, 27.99], [-1.72, 1.55, 48.89], [0.75, 0.89, 45.27], [-6.4, 5.51, 41.69], [-1.39, 1.66, 38.14], [-8.48, 6.2, 34.56], [-4.54, 9.77, 30.97], [-4.42, 4.7, 48.89], [-1.96, 4.05, 45.27], [0.51, 3.41, 41.69], [-4.1, 4.81, 38.14], [-1.59, 4.09, 34.53], [-3.39, 2.35, 30.81], [-0.22, 5.75, 48.89], [2.25, 5.1, 45.27], [4.72, 4.46, 41.69], [0.11, 5.87, 38.14], [2.63, 5.16, 34.54], [0.86, 3.39, 30.97], [2.49, 2.6, 48.89], [-4.66, 7.2, 45.27], [-2.2, 6.57, 41.69], [2.81, 2.71, 38.14], [-4.28, 7.25, 34.54], [-6.0, 5.56, 30.84], [-2.92, 8.91, 48.89], [-0.46, 8.25, 45.27], [-3.7, 2.36, 41.69], [-2.6, 9.02, 38.14], [-0.07, 8.31, 34.51], [-1.84, 6.58, 30.93]], "relaxed_positions_A": [[-2.78, 7.66, 7.11], [-0.83, 5.49, 7.11], [-4.66, 3.95, 8.07], [-1.8, 6.57, 8.23], [-3.17, 5.34, 8.97], [-0.44, 7.81, 8.97], [-5.89, 5.2, 9.78], [-2.83, 7.95, 9.78], [-1.5, 9.2, 10.47], [0.75, 6.57, 10.83], [-0.33, 8.39, 11.66], [-8.39, 4.76, 11.66], [-2.98, 7.37, 12.56], [-0.62, 5.78, 12.56], [-4.66, 3.94, 13.39], [-1.8, 6.57, 13.78], [-3.13, 5.3, 14.5], [-0.47, 7.85, 14.5], [-5.88, 5.22, 15.17], [-2.83, 7.93, 15.17], [-1.5, 9.2, 15.89], [0.75, 6.57, 16.28], [-0.32, 8.41, 17.11], [-8.39, 4.74, 17.11], [-2.98, 7.37, 17.99], [-0.62, 5.78, 17.99], [-4.66, 3.94, 18.82], [-1.8, 6.57, 19.21], [-3.13, 5.3, 19.93], [-0.47, 7.85, 19.93], [-5.88, 5.22, 20.6], [-2.83, 7.93, 20.6], [-1.5, 9.2, 21.32], [0.75, 6.57, 21.71], [-0.32, 8.41, 22.54], [-8.39, 4.74, 22.54], [-2.97, 7.39, 23.45], [-0.63, 5.76, 23.45], [-4.66, 3.94, 24.28], [-1.8, 6.57, 24.64], [-3.12, 5.3, 25.33], [-0.48, 7.84, 25.33], [-5.85, 5.19, 26.13], [-2.87, 7.94, 26.14], [-1.5, 9.2, 26.86], [0.75, 6.58, 27.06], [-0.52, 8.13, 27.99], [-8.19, 5.02, 27.98], [1.73, 2.41, 7.11], [-5.93, 5.49, 7.11], [-4.06, 9.2, 8.07], [-6.91, 6.57, 8.23], [-8.28, 5.34, 8.97], [-5.55, 7.81, 8.97], [4.33, 5.2, 9.78], [1.68, 2.69, 9.78], [3.0, 3.94, 10.47], [-4.36, 6.57, 10.83], [-5.44, 8.39, 11.66], [1.83, 4.76, 11.66], [1.52, 2.11, 12.56], [-5.73, 5.78, 12.56], [-4.06, 9.2, 13.39], [-6.91, 6.57, 13.78], [-8.24, 5.3, 14.5], [-5.58, 7.85, 14.5], [4.34, 5.22, 15.17], [1.67, 2.67, 15.17], [3.01, 3.94, 15.89], [-4.36, 6.57, 16.28], [-5.43, 8.41, 17.11], [1.82, 4.74, 17.11], [1.52, 2.11, 17.99], [-5.73, 5.78, 17.99], [-4.06, 9.2, 18.82], [-6.91, 6.57, 19.21], [-8.24, 5.3, 19.93], [-5.58, 7.85, 19.93], [4.34, 5.22, 20.6], [1.67, 2.67, 20.6], [3.01, 3.94, 21.32], [-4.36, 6.57, 21.71], [-5.43, 8.41, 22.54], [1.82, 4.74, 22.54], [1.53, 2.13, 23.45], [-5.74, 5.76, 23.45], [-4.06, 9.2, 24.28], [-6.91, 6.57, 24.64], [-8.23, 5.3, 25.32], [-5.59, 7.84, 25.32], [4.37, 5.19, 26.13], [1.63, 2.69, 26.13], [3.0, 3.94, 26.86], [-4.36, 6.56, 27.06], [-5.64, 8.11, 27.98], [2.03, 5.02, 27.98], [-3.38, 2.41, 7.11], [4.28, 5.49, 7.11], [0.45, 3.95, 8.07], [-2.41, 1.32, 8.23], [1.94, 5.34, 8.97], [-1.04, 2.55, 8.97], [-0.78, 5.2, 9.78], [-3.43, 2.69, 9.78], [-2.1, 3.94, 10.47], [0.15, 1.32, 10.83], [-0.93, 3.13, 11.66], [-3.28, 4.76, 11.66], [-3.59, 2.11, 12.56], [4.49, 5.78, 12.56], [0.45, 3.94, 13.39], [3.31, 6.57, 13.78], [1.97, 5.3, 14.5], [-1.07, 2.59, 14.5], [-0.77, 5.22, 15.17], [-3.43, 2.67, 15.17], [-2.1, 3.94, 15.89], [0.15, 1.31, 16.28], [-0.92, 3.15, 17.11], [-3.28, 4.74, 17.11], [-3.59, 2.11, 17.99], [4.49, 5.78, 17.99], [0.45, 3.94, 18.82], [3.31, 6.57, 19.21], [1.97, 5.3, 19.93], [-1.07, 2.59, 19.93], [-0.77, 5.22, 20.6], [-3.43, 2.67, 20.6], [-2.1, 3.94, 21.32], [0.15, 1.31, 21.71], [-0.92, 3.15, 22.54], [-3.28, 4.74, 22.54], [-3.57, 2.13, 23.45], [4.48, 5.76, 23.45], [0.45, 3.94, 24.28], [3.3, 6.57, 24.64], [1.98, 5.3, 25.33], [-1.08, 2.58, 25.32], [-0.74, 5.2, 26.14], [-3.47, 2.69, 26.13], [-2.11, 3.94, 26.86], [0.15, 1.31, 27.05], [-1.13, 2.86, 27.98], [-3.09, 5.01, 27.98], [-1.66, 1.52, 48.71], [0.8, 0.86, 45.09], [-6.34, 5.49, 41.51], [-1.34, 1.63, 37.96], [-8.5, 6.19, 34.45], [-4.56, 9.81, 30.9], [-4.37, 4.67, 48.71], [-1.9, 4.02, 45.09], [0.57, 3.38, 41.51], [-4.04, 4.78, 37.96], [-1.6, 4.08, 34.4], [-3.44, 2.34, 30.68], [-0.16, 5.72, 48.71], [2.31, 5.07, 45.09], [4.77, 4.43, 41.51], [0.17, 5.84, 37.96], [2.61, 5.16, 34.43], [0.86, 3.34, 30.89], [2.55, 2.57, 48.71], [-4.6, 7.17, 45.09], [-2.14, 6.54, 41.51], [2.87, 2.68, 37.96], [-4.29, 7.26, 34.43], [-5.95, 5.57, 30.72], [-2.86, 8.88, 48.71], [-0.4, 8.22, 45.09], [-3.64, 2.33, 41.51], [-2.54, 8.99, 37.96], [-0.06, 8.34, 34.39], [-1.84, 6.59, 30.92]], "largest_force_eV_per_A": 0.062}, "run_times": ["structure search with the learned potential PET-MAD and D3 (174 atoms): 362 s on 16 vCPUs (Intel Xeon).", "r²SCAN+rVV10 potentials and edges of a bulk crystal in our DFT code, 2 runs (1 to 12 atoms): 4 s each on 16 vCPUs (AMD EPYC).", "HSE06 band edges of a bulk crystal in our DFT code, 2 runs (1 to 12 atoms): 6 to 12 s each on 16 vCPUs (AMD EPYC).", "r²SCAN+rVV10 relaxation of a slab in our DFT code, 3 runs (30 to 174 atoms): 29 to 415 s each on 16 vCPUs (AMD EPYC).", "r²SCAN+rVV10 single point of a slab in our DFT code, 3 runs (30 to 174 atoms): 14 to 239 s each on 16 vCPUs (AMD EPYC)."]}